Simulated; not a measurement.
{"formula": "KH3Cl4", "space_group": "R-3c", "property": "effective masses", "method": {"name": "r²SCAN without spin–orbit coupling or phonons, as the bare bands' conductivity masses, averaged over each edge's carriers at 300 K", "program": "The DFT code and BoltzTraP2 26.3.1", "known_error": "We have no test on bands as narrow as its holes', whose masses depend strongly on the functional, and whose real carriers often hop as small polarons, while in our tests the electrons' masses of 12 semiconductors were 8% off HSE06's."}, "notes": ["A carrier's mass is the harmonic mean over directions.", "The distance to the next band is the least at one k-point, among the states within 0.1 eV of the edge.", "Coordinates of k are in the reciprocal axes of the conventional cell.", "The remaining notes are on the crystal's structure and ground state.", "The gap of a halide in r²SCAN is typically 25 to 35% too narrow, by our tests."], "structure": {"cell": {"a": 9.597, "c": 12.838}, "sites": [["K", "6b", 0, 0, 0], ["H", "18e", 0.2056, 0, 0.25], ["Cl", "6a", 0, 0, 0.25], ["Cl", "18e", 0.3453, 0, 0.25]], "relaxed_in": "r²SCAN", "starting_structure": "a guess, made by putting other elements into another crystal's structure, and relaxing or resizing it with learned potentials"}, "values": {"electron_mass_mₑ": 0.47, "electron_masses_by_direction_mₑ": {"in the ab plane": 0.43, "along c": 0.58}, "electron_density_of_states_mass_mₑ": 0.47, "effective_density_of_conduction_states_at_300_K_per_cm3": 8e+18, "conduction_bottom_at": "Γ", "distance_to_the_next_conduction_band_eV": 1.03, "hole_mass_mₑ": 12, "hole_masses_by_direction_mₑ": {"in the ab plane": 14, "along c": 9.3}, "hole_density_of_states_mass_mₑ": 26, "effective_density_of_valence_states_at_300_K_per_cm3": 3.3e+21, "valence_top_at": "near k = (0.14, 0.14, 0)", "distance_to_the_next_valence_band_eV": 0.0}, "ground_state": {"method": "r²SCAN", "program": "dft", "energy_above_hull_meV_per_atom": 0, "magnetic_order": "none"}, "notes_on_the_results": {"notes": ["The valence band comes within 0.02 eV of its top at Γ too.", "The remaining notes are on the crystal's structure and ground state.", "The crystal's relaxation began in space group R3c with 16 atoms in the primitive cell, and ended within 0.03 Å of the higher symmetry of space group R-3c."]}, "run_times": {"this_property": ["r²SCAN single point with band energies (16 atoms, 32 k-points, bands at 26 k-points): 23 s on 4 vCPUs (Intel Xeon).", "r²SCAN single point with band energies, 4 runs (16 atoms, 32 k-points): from 15 s (bands at 181 k-points) to 18 s (bands at 320 k-points) on 16 vCPUs (AMD EPYC), summing to 68 s.", "BoltzTraP2, band interpolation and Boltzmann transport (16 atoms, 9 bands, 339 irreducible k-points): 5 s on 4 vCPUs (Intel Xeon).", "Together these used 20 vCPU-minutes."]}}